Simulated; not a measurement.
{"formula": "Y2Ir4GaSn3", "space_group": "P-4m2", "property": "plasma frequency and Fermi velocity", "method": {"name": "r²SCAN", "program": "The DFT code and BoltzTraP2 26.3.1", "known_error": "In our tests on 28 metals, its plasma frequencies missed the measured ones by 13% in the median and were mostly too high, most of all in the magnets Fe and FeSn, at 1.7 and 2.6 times the measured."}, "notes": ["BoltzTraP2 interpolated the bands from 252 irreducible k-points. The sums over the Fermi surface are at 300 K, without spin–orbit coupling. The plasma frequency is Drude's, unscreened. All electrons are taken to have one mean free path λ, which isn't calculated. Correlations that make electrons heavier are left out."], "structure": {"cell": {"a": 4.307, "c": 10.923}, "sites": [["Y", "2g", 0, 0.5, 0.2514], ["Ir", "1a", 0, 0, 0], ["Ir", "1b", 0.5, 0.5, 0], ["Ir", "2g", 0, 0.5, 0.6316], ["Ga", "1c", 0.5, 0.5, 0.5], ["Sn", "1d", 0, 0, 0.5], ["Sn", "2g", 0, 0.5, 0.8655]], "relaxed_in": "r²SCAN", "starting_structure": "a guess, made by putting other elements into a known structure and scaling its cell"}, "values": {"plasma_frequency_eV": 3.72, "rms_fermi_velocity_1e5_m_per_s": 4.11, "resistivity_times_mean_free_path_1e-16_ohm_m2": 16.3, "lowest_plasma_frequency_eV": 2.84, "highest_plasma_frequency_eV": 4.09, "resistivity_times_mean_free_path_along_best_axis_1e-16_ohm_m2": 14.2, "resistivity_times_mean_free_path_along_worst_axis_1e-16_ohm_m2": 22.7}, "ground_state": {"method": "r²SCAN", "program": "dft", "energy_above_hull_meV_per_atom": 104, "magnetic_order": "none"}, "notes_on_the_results": {"notes": ["The plasma frequency is 4.09 eV in the ab plane and 2.84 along c, with a root mean square of 3.72. On their own k-mesh, these sums have 0.63 states per eV and atom at the Fermi level.", "The resistivity times λ is 14.2 × 10⁻¹⁶ Ω m² in the ab plane and 22.7 along c, with a harmonic mean of 16.3."]}, "run_times": {"this_property": ["r²SCAN single point with band energies (10 atoms, 256 k-points, bands at 50 k-points): 24 s on 4 vCPUs (AMD EPYC).", "r²SCAN single point with band energies, 4 runs (10 atoms, 256 k-points): from 12 s (bands at 105 k-points) to 49 s (bands at 320 k-points) on 16 vCPUs (AMD EPYC), summing to 1.8 min.", "BoltzTraP2, band interpolation and Boltzmann transport, 3 runs (10 atoms, 8 bands): from 5 s (50 irreducible k-points) to 5 s (252 irreducible k-points) on 4 vCPUs (AMD EPYC), summing to 15 s.", "Together these used 32 vCPU-minutes."]}}